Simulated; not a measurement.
{"material": "Pmc2₁ ScAlN₂(100) [wurtzite (11-20)] on I-42d ZnSnSb₂(110)", "family": "junctions of semiconductors and insulators", "design": {"substrate": "ZnSnSb2", "film": "ScAlN2", "fit": 1}, "method": "One abrupt interface between two stoichiometric slabs in vacuum, at 0 K, with the film strained to the substrate. Indices are on the axes of each space group's standard setting. Each crystal was relaxed beforehand in r²SCAN+rVV10 in VASP. The learned potential PET-MAD ranked its faces and endings, and with D3 chose the arrangement, and but for magnetic metals and some other magnets set the film's thinning and inner displacements and each slab's far face, which DFT holds as they are. r²SCAN+rVV10 in our DFT code (PAW, 480 eV, dipole correction) relaxed up to 6 Å on each side of the interface, and the same atoms of each slab alone, for up to three pairs of endings. The values are those of the pair with the highest work of separation less the cost of its two cuts, which is the potential's less what the bare slabs gain in DFT. Band edges are those of the unstrained bulk crystals in HSE06, plus any spin–orbit shift from r²SCAN in VASP, lined up by the atoms' potentials in each slab's middle, and followed to the interface along any field there.", "check_against_measurements": {"summary": "The valence offsets were compared with published measurements on 103 pairs, whatever face was measured, and the conduction offsets on 40, many of them derived from measured gaps. They were 0.91 and 0.93 eV off (root mean square). Half of the valence offsets were within 0.38 eV, but 19 missed by over 1 eV, and the worst by 3.9 eV. Sorted afterwards, those with a face that is said to be made neutral by a partly filled plane, or with a warning of a field, did no better than predicting no change, and those with a gap of over 6 eV were about 1.2 eV off. The work and the dipole are unchecked. About a fifth of the library was added after this comparison: most of its magnets, ordered alloys and semimetals, every crystal of over 24 atoms, and those with Pr, Nd or a noble gas.", "properties": {"valence offset": {"bar": "missed, with a mean error in a change of 0.92 eV, against a bar of 0.35 and 1.76 for predicting no change", "least_change_taken_as_resolved": "0.95 eV"}, "conduction offset": {"bar": "missed, with a mean error in a change of 0.70 eV, against a bar of 0.35 and 1.42 for predicting no change", "least_change_taken_as_resolved": "0.95 eV"}}}, "known_limit": "Our DFT code often warns that a k-mesh, which is shifted off Γ, lacks the crystal's symmetry. For 107 bulk crystals with that warning, the HSE06 gaps were within 0.1 eV of VASP's. Its effect on the slabs is untested.", "warnings": ["Under this face, ScAlN₂'s ordered cell has planes with unlike shares of Sc and Al, where a random alloy's are alike. So its bare levels and the values belong to this ordering and ending, and needn't be the alloy's.", "ScAlN₂ is a small ordered cell, which stands for a crystal whose mixed atoms are usually disordered. Its gap and band edges may differ from a random one's by a few tenths of an eV.", "Nothing tests how far the two crystals would react in time, or whether this interface could be grown. Other faces, endings or oxygen contents can give very different values."], "caution": "Some of these results are doubtful; see the notes after them.", "substrate": {"formula": "ZnSnSb2", "space_group": "I-42d", "lattice_lengths_A": [6.287, 6.287, 12.616], "face": "(110)", "cells_in_the_ending": 1, "outer_planes_before_relaxing": "ZnSnSb₂, ZnSnSb₂ at 2.3 Å", "on_the_relaxed_bare_face": "each element's outermost atom lies at a depth of 0.0 Å for Sb, 0.8 Å for Sn and 0.8 Å for Zn", "hse06_gap_eV": 0.36, "r2scan_rvv10_gap_without_spin_orbit_coupling_eV": 0.23, "spin_orbit_coupling_included": true, "bare_ionisation_energy_eV": 4.6, "bare_electron_affinity_eV": 4.24}, "film": {"formula": "ScAlN2", "space_group": "Pmc2_1", "lattice_lengths_A": [3.322, 5.916, 4.934], "face": "(100)", "cells_in_the_ending": 1, "outer_planes_before_relaxing": "Sc₂N₂, Al₂N₂ at 1.7 Å", "on_the_relaxed_bare_face": "each element's outermost atom lies at a depth of 0.0 Å for Sc, 0.1 Å for N and 1.7 Å for Al", "note": "The lattice lengths are the unstrained crystal's, and the bare levels the strained film's.", "hse06_gap_eV": 4.21, "r2scan_rvv10_gap_without_spin_orbit_coupling_eV": 3.37, "spin_orbit_coupling_included": false, "bare_ionisation_energy_eV": 3.94, "bare_electron_affinity_eV": -0.27}, "fit": "4 cells of ScAlN₂(100) on 2 of ZnSnSb₂(110), with [011] along [1-11], in 112.2 Å² and 272 atoms; the film is strained by +0.3% and −4.2% in the plane and +2.1% along its normal", "values": {"valence_offset_eV": -1.6, "conduction_offset_eV": 2.24, "work_of_separation_J_per_m2": 1.03, "shortest_distance_across_A": 1.96, "interface_dipole_eV": -2.27, "alignment": "straddling (type I), with the lower conduction edge in ZnSnSb₂ and the higher valence edge in ZnSnSb₂"}, "standard_errors": {"work_of_separation_J_per_m2": 0.01, "valence_offset_eV": 0.43, "conduction_offset_eV": 0.43, "interface_dipole_eV": 1.02, "shortest_distance_across_A": 0.01}, "definitions": {"valence_offset_eV": "The film's valence edge less the substrate's.", "conduction_offset_eV": "The film's conduction edge less the substrate's.", "work_of_separation_J_per_m2": "The energy to part the interface into two relaxed slabs, with the film still strained.", "shortest_distance_across_A": "The shortest distance between an atom of the substrate and one of the film.", "interface_dipole_eV": "How far joining raises the film's levels against the substrate's, from where a common vacuum level puts them.", "standard_errors": "Rough allowances for tied endings, a field in a slab, charge in r²SCAN's bands or a semimetal's gap on the k-mesh. They aren't statistical, and leave out the method's own error."}, "search": ["the learned potential PET-MAD, with D3's dispersion, relaxed 32 placings of 2 pairs of endings, and has a work of separation of 0.96 J/m² for this one", "ZnSnSb₂ ends, before relaxing and in one cell of its face, in ZnSnSb₂, ZnSnSb₂ at 2.3 Å", "ScAlN₂ ends, before relaxing and in one cell of its face, in Sc₂N₂, Al₂N₂ at 1.7 Å", "ScAlN₂'s indices are on its ordered cell's axes, and its (100) is the (11-20) face of its parent wurtzite"], "other_endings": ["in the same DFT with ScAlN₂ ending in Al₂N₂, Sc₂N₂ at 1.7 Å, which ranks 0.02 J/m² behind: valence offset −2.47 eV, conduction offset +1.38 eV, dipole −0.22 eV and work of separation 1.01 J/m², with a bare ionisation energy of 6.85 eV for ScAlN₂ and N–Zn nearest across (its joined cell's furthest atom, of Sn, moved 2.08 Å; less sure, for a rearranged joined cell)", "another pair of endings ties with the first, in this ranking or in the potential's alone, so its values could have come first"], "bonding": "shortest distance across 1.96 Å (N–Zn, the film's atom first); contacts within 1.17 times their covalent radii and 0.7 Å of both atoms' shortest: N–Zn 1.8 per nm² at 1.96–2.01 Å, N–Sb 1.8 per nm² at 2.15–2.17 Å, Sc–Sn 3.6 per nm² at 2.89–3.23 Å, Sc–Sb 3.6 per nm² at 2.89–3.20 Å", "structure": {"cell_A": [[7.717, 0.0, 0.0], [2.527, 14.536, 0.0], [0.0, 0.0, 56.0]], "symbols": "Sb Zn Sn Sb Sb Zn Sn Sb Sb Zn Sn Sb Sb Zn Sn Sb Sb Zn Sn Sb Sb Zn Sn Sb Sb Zn Sn Sb Sb Zn Sn Sb Sb Zn Sn Sb Sb Zn Sn Sb Sb Zn Sn Sb Sb Zn Sn Sb Sb Zn Sn Sb Sb Zn Sn Sb Sb Zn Sn Sb Sb Zn Sn Sb Sb Zn Sn Sb Sb Zn Sn Sb Sb Zn Sn Sb Sb Zn Sn Sb Al Al N N Sc Sc N N Al Al N N Sc Sc N N Al Al N N Sc Sc N N Al Al N N Sc Sc N N Al Al N N Sc Sc N N Al Al N N Sc Sc N N Al Al N N Sc Sc N N Al Al N N Sc Sc N N Al Al N N Sc Sc N N Al Al N N Sc Sc N N Al Al N N Sc Sc N N Al Al N N Sc Sc N N Al Al N N Sc Sc N N Al Al N N Sc Sc N N Al Al N N Sc Sc N N Al Al N N Sc Sc N N Al Al N N Sc Sc N N Al Al N N Sc Sc N N Al Al N N Sc Sc N N Al Al N N Sc Sc N N Al Al N N Sc Sc N N Al Al N N Sc Sc N N Al Al N N Sc Sc N N Al Al N N Sc Sc N N", "substrate_atoms": 80, "positions_from_the_learned_potential_A": [[3.66, 2.76, 7.44], [8.55, 7.48, 8.2], [6.1, 3.93, 8.19], [6.26, 6.55, 7.4], [2.65, 6.46, 9.78], [2.61, 14.47, 9.74], [2.55, 3.64, 9.88], [7.66, 2.57, 10.04], [6.33, 6.27, 11.97], [6.42, 3.63, 12.11], [3.86, 0.0, 12.11], [3.92, 2.82, 12.23], [7.78, 2.82, 14.21], [2.56, 3.63, 14.33], [0.0, 0.0, 14.33], [2.48, 6.26, 14.45], [3.78, 2.63, 16.44], [8.98, 7.27, 16.56], [6.42, 3.63, 16.56], [6.48, 6.46, 16.67], [2.62, 6.46, 18.66], [0.0, 0.0, 18.78], [2.56, 3.63, 18.78], [7.64, 2.63, 18.9], [6.34, 6.26, 20.88], [6.42, 3.63, 21.0], [3.86, 0.0, 21.0], [3.92, 2.82, 21.12], [7.83, 2.78, 22.98], [2.56, 3.64, 23.18], [2.53, 14.5, 23.3], [2.48, 6.25, 23.4], [3.79, 2.65, 25.24], [3.76, 0.03, 25.61], [6.42, 3.6, 25.23], [6.44, 6.41, 25.66], [2.51, 6.48, 27.82], [2.68, 14.13, 28.15], [2.75, 3.46, 27.71], [7.81, 2.63, 27.39], [8.79, 10.03, 7.44], [3.43, 0.21, 8.2], [3.5, 11.2, 8.19], [3.66, 13.82, 7.4], [7.77, 13.73, 9.78], [5.21, 7.2, 9.74], [7.67, 10.91, 9.88], [5.06, 9.84, 10.04], [3.74, 13.54, 11.97], [3.82, 10.9, 12.11], [1.26, 7.27, 12.11], [9.04, 10.09, 12.23], [5.18, 10.09, 14.21], [7.68, 10.9, 14.33], [5.12, 7.27, 14.33], [7.61, 13.53, 14.45], [8.9, 9.9, 16.44], [6.39, 14.54, 16.56], [3.82, 10.9, 16.56], [3.88, 13.72, 16.67], [7.74, 13.72, 18.66], [5.12, 7.27, 18.78], [7.68, 10.9, 18.78], [5.05, 9.9, 18.9], [3.75, 13.53, 20.88], [3.82, 10.9, 21.0], [8.98, 7.27, 21.0], [9.04, 10.09, 21.12], [5.19, 10.07, 23.04], [7.61, 11.0, 23.07], [5.13, 7.26, 23.26], [7.56, 13.58, 23.44], [8.93, 9.85, 24.98], [8.92, 7.28, 25.51], [3.81, 10.8, 25.36], [3.79, 13.62, 25.75], [7.65, 13.9, 27.97], [5.26, 7.06, 27.97], [7.84, 10.79, 27.33], [5.14, 9.96, 27.66], [8.81, 6.51, 48.29], [1.58, 3.76, 48.28], [7.75, 7.92, 48.58], [8.01, 4.95, 48.6], [8.23, 8.93, 46.9], [6.9, 4.72, 46.92], [2.22, 6.83, 46.84], [5.55, 6.36, 46.83], [1.3, 6.57, 45.15], [1.47, 3.59, 45.15], [7.7, 7.92, 45.2], [8.0, 5.03, 45.2], [8.2, 8.9, 43.48], [6.91, 4.76, 43.49], [2.23, 6.85, 43.48], [5.51, 6.39, 43.49], [1.32, 6.57, 41.79], [1.46, 3.59, 41.79], [7.69, 7.9, 41.79], [8.01, 5.04, 41.79], [8.2, 8.9, 40.09], [6.91, 4.76, 40.09], [2.23, 6.85, 40.09], [5.51, 6.39, 40.09], [1.32, 6.57, 38.4], [1.46, 3.59, 38.4], [7.69, 7.9, 38.4], [8.01, 5.04, 38.4], [8.2, 8.9, 36.7], [6.91, 4.76, 36.7], [2.23, 6.85, 36.7], [5.51, 6.39, 36.7], [1.32, 6.57, 35.0], [1.46, 3.59, 35.0], [7.69, 7.9, 35.0], [8.01, 5.04, 35.0], [8.24, 8.88, 33.3], [6.91, 4.75, 33.28], [2.22, 6.86, 33.29], [5.52, 6.39, 33.27], [1.33, 6.57, 31.59], [1.45, 3.57, 31.71], [7.7, 7.89, 31.57], [8.03, 5.04, 31.56], [8.14, 8.89, 29.87], [7.08, 4.69, 29.8], [2.29, 6.89, 29.92], [5.69, 6.35, 29.81], [5.59, 10.14, 48.29], [6.07, 7.39, 48.28], [4.53, 11.55, 48.58], [4.78, 8.58, 48.6], [5.01, 12.56, 46.9], [3.67, 8.36, 46.92], [6.71, 10.47, 46.84], [2.33, 10.0, 46.83], [5.79, 10.2, 45.15], [5.96, 7.23, 45.15], [4.47, 11.55, 45.2], [4.77, 8.66, 45.2], [4.98, 12.53, 43.48], [3.69, 8.39, 43.49], [6.72, 10.49, 43.48], [2.28, 10.02, 43.49], [5.81, 10.21, 41.79], [5.95, 7.22, 41.79], [4.47, 11.53, 41.79], [4.78, 8.68, 41.79], [4.98, 12.53, 40.09], [3.69, 8.39, 40.09], [6.72, 10.49, 40.09], [2.28, 10.02, 40.09], [5.81, 10.21, 38.4], [5.95, 7.22, 38.4], [4.47, 11.53, 38.4], [4.78, 8.68, 38.4], [4.98, 12.53, 36.7], [3.69, 8.39, 36.7], [6.72, 10.49, 36.7], [2.28, 10.02, 36.7], [5.81, 10.21, 35.0], [5.95, 7.22, 35.0], [4.47, 11.53, 35.0], [4.78, 8.68, 35.0], [4.97, 12.55, 33.31], [3.71, 8.36, 33.3], [6.73, 10.46, 33.37], [2.32, 9.99, 33.38], [5.84, 10.17, 31.71], [5.97, 7.2, 31.55], [4.5, 11.52, 31.59], [4.77, 8.64, 31.54], [5.13, 12.28, 29.82], [3.58, 8.58, 29.88], [6.87, 10.54, 30.22], [2.11, 9.95, 30.22], [10.08, 13.78, 48.29], [2.84, 11.03, 48.28], [6.49, 0.65, 48.58], [9.27, 12.22, 48.6], [6.97, 1.66, 46.9], [8.16, 11.99, 46.92], [3.49, 14.1, 46.84], [6.82, 13.63, 46.83], [2.56, 13.84, 45.15], [2.74, 10.86, 45.15], [6.43, 0.65, 45.2], [9.26, 12.3, 45.2], [6.94, 1.63, 43.48], [8.18, 12.02, 43.49], [3.49, 14.12, 43.48], [6.77, 13.66, 43.49], [2.58, 13.84, 41.79], [2.73, 10.86, 41.79], [6.43, 0.63, 41.79], [9.27, 12.31, 41.79], [6.94, 1.63, 40.09], [8.18, 12.02, 40.09], [3.49, 14.12, 40.09], [6.77, 13.66, 40.09], [2.58, 13.84, 38.4], [2.73, 10.86, 38.4], [6.43, 0.63, 38.4], [9.27, 12.31, 38.4], [6.94, 1.63, 36.7], [8.18, 12.02, 36.7], [3.49, 14.12, 36.7], [6.77, 13.66, 36.7], [2.58, 13.84, 35.0], [2.73, 10.86, 35.0], [6.43, 0.63, 35.0], [9.27, 12.31, 35.0], [6.97, 1.6, 33.29], [8.16, 12.02, 33.32], [3.5, 14.15, 33.29], [6.77, 13.66, 33.29], [2.62, 13.86, 31.57], [2.75, 10.85, 31.74], [6.42, 0.6, 31.55], [9.34, 12.33, 31.69], [6.73, 1.76, 29.92], [8.4, 11.8, 29.99], [3.63, 13.95, 29.88], [6.85, 13.51, 29.92], [4.32, 2.88, 48.29], [4.81, 0.12, 48.28], [3.26, 4.28, 48.58], [3.52, 1.31, 48.6], [3.74, 5.29, 46.9], [2.4, 1.09, 46.92], [5.45, 3.2, 46.84], [1.06, 2.73, 46.83], [4.53, 2.93, 45.15], [7.23, 14.49, 45.15], [3.21, 4.28, 45.2], [3.51, 1.39, 45.2], [3.71, 5.26, 43.48], [2.42, 1.12, 43.49], [5.45, 3.22, 43.48], [1.02, 2.75, 43.49], [4.54, 2.94, 41.79], [7.22, 14.49, 41.79], [3.2, 4.26, 41.79], [3.52, 1.41, 41.79], [3.71, 5.26, 40.09], [2.42, 1.12, 40.09], [5.45, 3.22, 40.09], [1.02, 2.75, 40.09], [4.54, 2.94, 38.4], [7.22, 14.49, 38.4], [3.2, 4.26, 38.4], [3.52, 1.41, 38.4], [3.71, 5.26, 36.7], [2.42, 1.12, 36.7], [5.45, 3.22, 36.7], [1.02, 2.75, 36.7], [4.54, 2.94, 35.0], [7.22, 14.49, 35.0], [3.2, 4.26, 35.0], [3.52, 1.41, 35.0], [3.71, 5.28, 33.32], [2.44, 1.12, 33.29], [5.47, 3.19, 33.36], [1.04, 2.74, 33.37], [4.53, 2.93, 31.73], [7.23, 14.45, 31.59], [3.19, 4.27, 31.62], [3.52, 1.37, 31.51], [4.05, 5.04, 29.93], [2.29, 1.17, 29.88], [5.55, 3.45, 30.24], [0.85, 2.52, 30.3]], "relaxed_positions_A": [[3.66, 2.76, 7.44], [8.55, 7.48, 8.2], [6.1, 3.93, 8.19], [6.26, 6.55, 7.4], [2.65, 6.46, 9.78], [2.61, 14.47, 9.74], [2.55, 3.64, 9.88], [7.66, 2.57, 10.04], [6.33, 6.27, 11.97], [6.42, 3.63, 12.11], [3.86, 0.0, 12.11], [3.92, 2.82, 12.23], [7.78, 2.82, 14.21], [2.56, 3.63, 14.33], [0.0, 0.0, 14.33], [2.48, 6.26, 14.45], [3.78, 2.63, 16.44], [8.98, 7.27, 16.56], [6.42, 3.63, 16.56], [6.48, 6.46, 16.67], [2.62, 6.46, 18.66], [0.0, 0.0, 18.78], [2.56, 3.63, 18.78], [7.64, 2.63, 18.9], [6.34, 6.26, 20.88], [6.42, 3.63, 21.0], [3.86, 0.0, 21.0], [3.92, 2.82, 21.12], [7.84, 2.76, 22.96], [2.56, 3.66, 23.18], [2.54, 14.49, 23.31], [2.47, 6.26, 23.41], [3.78, 2.67, 25.24], [3.72, 0.05, 25.6], [6.43, 3.59, 25.21], [6.42, 6.39, 25.67], [2.52, 6.52, 27.82], [2.71, 14.07, 28.2], [2.75, 3.51, 27.7], [7.81, 2.7, 27.41], [8.79, 10.03, 7.44], [3.43, 0.21, 8.2], [3.5, 11.2, 8.19], [3.66, 13.82, 7.4], [7.77, 13.73, 9.78], [5.21, 7.2, 9.74], [7.67, 10.91, 9.88], [5.06, 9.84, 10.04], [3.74, 13.54, 11.97], [3.82, 10.9, 12.11], [1.26, 7.27, 12.11], [9.04, 10.09, 12.23], [5.18, 10.09, 14.21], [7.68, 10.9, 14.33], [5.12, 7.27, 14.33], [7.61, 13.53, 14.45], [8.9, 9.9, 16.44], [6.39, 14.54, 16.56], [3.82, 10.9, 16.56], [3.88, 13.72, 16.67], [7.74, 13.72, 18.66], [5.12, 7.27, 18.78], [7.68, 10.9, 18.78], [5.05, 9.9, 18.9], [3.75, 13.53, 20.88], [3.82, 10.9, 21.0], [8.98, 7.27, 21.0], [9.04, 10.09, 21.12], [5.18, 10.07, 23.04], [7.6, 11.02, 23.04], [5.13, 7.26, 23.27], [7.55, 13.59, 23.44], [8.9, 9.87, 24.96], [8.86, 7.3, 25.48], [3.8, 10.78, 25.37], [3.79, 13.6, 25.77], [7.66, 13.97, 28.01], [5.29, 7.06, 28.0], [7.87, 10.84, 27.32], [5.16, 9.99, 27.68], [8.82, 6.5, 48.3], [1.59, 3.74, 48.29], [7.76, 7.91, 48.59], [8.02, 4.94, 48.62], [8.24, 8.91, 46.92], [6.9, 4.71, 46.93], [2.23, 6.82, 46.85], [5.56, 6.35, 46.84], [1.31, 6.56, 45.16], [1.48, 3.58, 45.16], [7.7, 7.9, 45.21], [8.01, 5.02, 45.21], [8.21, 8.88, 43.5], [6.92, 4.74, 43.5], [2.23, 6.84, 43.5], [5.52, 6.38, 43.5], [1.32, 6.56, 41.8], [1.47, 3.58, 41.8], [7.7, 7.89, 41.8], [8.02, 5.03, 41.8], [8.21, 8.88, 40.1], [6.92, 4.74, 40.1], [2.23, 6.84, 40.1], [5.52, 6.38, 40.1], [1.32, 6.56, 38.41], [1.47, 3.58, 38.41], [7.7, 7.89, 38.41], [8.02, 5.03, 38.41], [8.21, 8.88, 36.71], [6.92, 4.74, 36.71], [2.23, 6.84, 36.71], [5.52, 6.38, 36.71], [1.32, 6.56, 35.01], [1.47, 3.58, 35.01], [7.7, 7.89, 35.01], [8.02, 5.03, 35.01], [8.25, 8.86, 33.3], [6.92, 4.73, 33.29], [2.24, 6.85, 33.31], [5.53, 6.37, 33.28], [1.35, 6.56, 31.6], [1.46, 3.56, 31.72], [7.72, 7.88, 31.58], [8.05, 5.04, 31.58], [8.13, 8.89, 29.88], [7.1, 4.69, 29.81], [2.37, 6.83, 29.96], [5.71, 6.34, 29.83], [5.59, 10.13, 48.3], [6.08, 7.38, 48.29], [4.53, 11.54, 48.59], [4.79, 8.57, 48.62], [5.02, 12.55, 46.92], [3.68, 8.35, 46.93], [6.72, 10.45, 46.85], [2.34, 9.99, 46.84], [5.8, 10.19, 45.16], [5.97, 7.21, 45.16], [4.48, 11.54, 45.21], [4.78, 8.65, 45.21], [4.99, 12.52, 43.5], [3.69, 8.38, 43.5], [6.73, 10.47, 43.5], [2.29, 10.01, 43.5], [5.81, 10.2, 41.8], [5.96, 7.21, 41.8], [4.47, 11.52, 41.8], [4.79, 8.66, 41.8], [4.99, 12.52, 40.1], [3.69, 8.38, 40.1], [6.73, 10.47, 40.1], [2.29, 10.01, 40.1], [5.81, 10.2, 38.41], [5.96, 7.21, 38.41], [4.47, 11.52, 38.41], [4.79, 8.66, 38.41], [4.99, 12.52, 36.71], [3.69, 8.38, 36.71], [6.73, 10.47, 36.71], [2.29, 10.01, 36.71], [5.81, 10.2, 35.01], [5.96, 7.21, 35.01], [4.47, 11.52, 35.01], [4.79, 8.66, 35.01], [4.98, 12.53, 33.32], [3.72, 8.35, 33.3], [6.75, 10.44, 33.39], [2.33, 9.97, 33.39], [5.84, 10.16, 31.74], [5.99, 7.19, 31.56], [4.5, 11.5, 31.61], [4.79, 8.63, 31.55], [5.18, 12.25, 29.84], [3.6, 8.55, 29.9], [6.88, 10.56, 30.27], [2.12, 9.91, 30.25], [10.09, 13.77, 48.3], [2.85, 11.01, 48.29], [6.5, 0.64, 48.59], [9.28, 12.2, 48.62], [6.98, 1.65, 46.92], [8.17, 11.98, 46.93], [3.49, 14.09, 46.85], [6.83, 13.62, 46.84], [2.57, 13.82, 45.16], [2.75, 10.85, 45.16], [6.44, 0.64, 45.21], [9.27, 12.28, 45.21], [6.95, 1.62, 43.5], [8.18, 12.01, 43.5], [3.5, 14.11, 43.5], [6.78, 13.64, 43.5], [2.59, 13.83, 41.8], [2.74, 10.84, 41.8], [6.44, 0.62, 41.8], [9.28, 12.3, 41.8], [6.95, 1.62, 40.1], [8.18, 12.01, 40.1], [3.5, 14.11, 40.1], [6.78, 13.64, 40.1], [2.59, 13.83, 38.41], [2.74, 10.84, 38.41], [6.44, 0.62, 38.41], [9.28, 12.3, 38.41], [6.95, 1.62, 36.71], [8.18, 12.01, 36.71], [3.5, 14.11, 36.71], [6.78, 13.64, 36.71], [2.59, 13.83, 35.01], [2.74, 10.84, 35.01], [6.44, 0.62, 35.01], [9.28, 12.3, 35.01], [6.99, 1.58, 33.29], [8.17, 12.01, 33.33], [3.52, 14.14, 33.31], [6.78, 13.64, 33.31], [2.64, 13.84, 31.58], [2.75, 10.83, 31.75], [6.43, 0.59, 31.57], [9.35, 12.31, 31.7], [6.76, 1.75, 29.93], [8.41, 11.81, 29.99], [3.66, 13.94, 29.91], [6.88, 13.48, 29.96], [4.33, 2.86, 48.3], [4.81, 0.11, 48.29], [3.27, 4.27, 48.59], [3.53, 1.3, 48.62], [3.75, 5.28, 46.92], [2.41, 1.08, 46.93], [5.46, 3.19, 46.85], [1.07, 2.72, 46.84], [4.53, 2.92, 45.16], [7.24, 14.48, 45.16], [3.21, 4.27, 45.21], [3.52, 1.38, 45.21], [3.72, 5.25, 43.5], [2.43, 1.11, 43.5], [5.46, 3.21, 43.5], [1.03, 2.74, 43.5], [4.55, 2.93, 41.8], [7.23, 14.48, 41.8], [3.21, 4.25, 41.8], [3.53, 1.4, 41.8], [3.72, 5.25, 40.1], [2.43, 1.11, 40.1], [5.46, 3.21, 40.1], [1.03, 2.74, 40.1], [4.55, 2.93, 38.41], [7.23, 14.48, 38.41], [3.21, 4.25, 38.41], [3.53, 1.4, 38.41], [3.72, 5.25, 36.71], [2.43, 1.11, 36.71], [5.46, 3.21, 36.71], [1.03, 2.74, 36.71], [4.55, 2.93, 35.01], [7.23, 14.48, 35.01], [3.21, 4.25, 35.01], [3.53, 1.4, 35.01], [3.72, 5.26, 33.33], [2.46, 1.11, 33.29], [5.48, 3.17, 33.38], [1.05, 2.73, 33.38], [4.55, 2.92, 31.74], [7.24, 14.44, 31.6], [3.21, 4.25, 31.63], [3.54, 1.36, 31.53], [4.05, 5.02, 29.95], [2.32, 1.17, 29.88], [5.58, 3.45, 30.27], [0.87, 2.49, 30.33]], "largest_force_eV_per_A": 0.039}, "notes_on_the_results": {"warnings": ["r²SCAN all but closes ZnSnSb₂'s gap, so its edges are less sure.", "Alone, the slab of ScAlN₂ has states deep in its gap, as a face that isn't fully reconstructed does. Its bare levels, the dipole and the work may therefore be far from a real surface's, and so may the line-up where the crystals hardly bond."]}, "run_times": ["structure search with the learned potential PET-MAD and D3 (272 atoms): 529 s on 16 vCPUs (AMD EPYC).", "r²SCAN+rVV10 potentials and edges of a bulk crystal in our DFT code, 2 runs (8 atoms): 4 to 10 s each on 16 vCPUs (AMD EPYC).", "HSE06 band edges of a bulk crystal in our DFT code, 2 runs (8 atoms): 5 to 34 s each on 16 vCPUs (AMD EPYC, Intel Xeon).", "r²SCAN+rVV10 relaxation of a slab in our DFT code, 2 runs (272 atoms): 4,038 to 4,857 s each on 16 vCPUs (AMD EPYC).", "r²SCAN+rVV10 relaxation of a slab in our DFT code, 5 runs (80 to 272 atoms): 82 to 3,065 s each on 16 vCPUs (AMD EPYC, Intel Xeon).", "r²SCAN+rVV10 single point of a slab in our DFT code, 2 runs (272 atoms): 536 to 595 s each on 60 vCPUs (Intel Xeon).", "r²SCAN+rVV10 single point of a slab in our DFT code, 3 runs (80 to 192 atoms): 107 to 327 s each on 16 vCPUs (AMD EPYC, Intel Xeon)."]}